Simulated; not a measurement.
{"material": "P6₃/mmc Pt₂B(0001) on Fm-3m MgS(100)", "family": "metals on semiconductors and insulators", "design": {"substrate": "MgS", "film": "Pt2B", "fit": 1}, "method": "One abrupt interface between two stoichiometric slabs in vacuum, at 0 K, with the film strained to the substrate. Indices are on the axes of each space group's standard setting. Each crystal was relaxed beforehand in r²SCAN+rVV10 in VASP. The learned potential PET-MAD ranked its faces and endings, and with D3 chose the arrangement, and but for magnetic metals and some other magnets set the film's thinning and inner displacements and each slab's far face, which DFT holds as they are. r²SCAN+rVV10 in our DFT code (PAW, 480 eV, dipole correction) relaxed up to 6 Å on each side of the interface, and the same atoms of each slab alone, for up to three pairs of endings. The values are those of the pair with the highest work of separation less the cost of its two cuts, which is the potential's less what the bare slabs gain in DFT. Band edges are those of the unstrained bulk crystals in HSE06, plus any spin–orbit shift from r²SCAN in VASP, lined up by the atoms' potentials in each slab's middle, and followed to the interface along any field there.", "check_against_measurements": {"summary": "The barriers were compared with published measurements on 249 pairs, whatever face was measured and with a pair's two barriers related by its measured gap, and were 0.45 eV off for electrons and 0.53 for holes (root mean square), with the largest misses on wide gaps. Their differences between two substrates under one metal beat predicting none, though for electrons only narrowly without the gaps of over 5 eV, but those between two metals on one substrate didn't: they were 0.44 eV off against 0.38, though 70% of those measured at 0.2 eV or more had the right sign. The works were compared with those of 62 pairs, mostly from liquid drops on ceramics or glass and then raised by 28% (the median by which the solid metals' calculated surface energies exceed their liquids' measured surface tensions), and were 0.76 J/m² too high on average, most of all on nitrides, SiC and diamond, and their differences were worse than predicting none (1.04 against 0.54 J/m²). The dipole is unchecked. Where two metals' barriers were calculated to differ by 0.65 eV or more, the measured difference was typically a third of that, so a ranking of metals is the calculation's, and may not hold in real contacts. The 25 electron barriers that were calculated at 0.6 eV or less, with 1.5 eV or more for holes, were 0.5 eV too low on average. About a fifth of the library was added after this comparison: most of its magnets, ordered alloys and semimetals, every crystal of over 24 atoms, and those with Pr, Nd or a noble gas. Eleven electron barriers with those metals, seven of them Cr's, were then 0.77 eV off, or 0.43 without Cr on BN, which was 2.2 eV too low. Three more were stopped unfinished.", "properties": {"electron barrier": {"bar": "missed, with an error in a change of substrate of 0.63 eV, against a bar of 0.40 and 1.31 for predicting no change", "least_change_taken_as_resolved": "0.65 eV"}, "hole barrier": {"bar": "missed, with an error in a change of substrate of 0.80 eV, against a bar of 0.40 and 1.71 for predicting no change", "least_change_taken_as_resolved": "0.8 eV"}}, "failed": {"a barrier's change between two metals on one substrate": "an error of 0.44 eV, against a bar of 0.40 and 0.38 for predicting no change", "work of separation": "an error in a change of 1.04 J/m², against a bar of 0.45 and 0.54 for predicting no change"}}, "known_limit": "Against measurements of liquid metals on crystals with a gap, this method's works of separation did worse than predicting no change. They are those of ideal, clean faces, and can be many times the measured ones, above all on diamond, SiC and nitrides. Our DFT code often warns that a k-mesh, which is shifted off Γ, lacks the crystal's symmetry. For 107 bulk crystals with that warning, the HSE06 gaps were within 0.1 eV of VASP's. Its effect on the slabs is untested.", "warnings": ["Nothing tests how far the two crystals would react in time, or whether this interface could be grown. Other faces, endings or oxygen contents can give very different values."], "substrate": {"formula": "MgS", "space_group": "Fm-3m", "lattice_lengths_A": [5.18, 5.18, 5.18], "face": "(100)", "cells_in_the_ending": 1, "outer_planes_before_relaxing": "MgS, MgS at 2.6 Å", "on_the_relaxed_bare_face": "each element's outermost atom lies at a depth of 0.0 Å for S and 0.2 Å for Mg", "hse06_gap_eV": 3.83, "r2scan_rvv10_gap_without_spin_orbit_coupling_eV": 3.46, "spin_orbit_coupling_included": false, "bare_ionisation_energy_eV": 5.99, "bare_electron_affinity_eV": 2.16}, "film": {"formula": "Pt2B", "space_group": "P6_3/mmc", "lattice_lengths_A": [2.923, 2.923, 10.326], "face": "(0001)", "cells_in_the_ending": 1, "outer_planes_before_relaxing": "Pt, B at 1.4 Å, Pt at 2.8 Å", "on_the_relaxed_bare_face": "each element's outermost atom lies at a depth of 0.0 Å for Pt and 1.3 Å for B", "note": "The lattice lengths are the unstrained crystal's, and the bare levels the strained film's.", "bare_work_function_eV": 5.41}, "fit": "9 cells of Pt₂B(0001) on 5 of MgS(100), with [1-100] along [001], in 67.1 Å² and 151 atoms; the film is strained by +2.3% and −1.6% in the plane and −0.2% along its normal", "values": {"electron_barrier_eV": 1.08, "hole_barrier_eV": 2.76, "work_of_separation_J_per_m2": 1.37, "shortest_distance_across_A": 2.45, "interface_dipole_eV": 2.18}, "standard_errors": {}, "definitions": {"electron_barrier_eV": "The substrate's conduction edge less the Fermi level.", "hole_barrier_eV": "The Fermi level less the substrate's valence edge.", "work_of_separation_J_per_m2": "The energy to part the interface into two relaxed slabs, with the film still strained.", "shortest_distance_across_A": "The shortest distance between an atom of the substrate and one of the film.", "interface_dipole_eV": "How far joining raises the film's levels against the substrate's, from where a common vacuum level puts them."}, "search": ["the learned potential PET-MAD, with D3's dispersion, relaxed 32 placings, and has a work of separation of 1.36 J/m² for this one", "MgS ends, before relaxing and in one cell of its face, in MgS, MgS at 2.6 Å", "Pt₂B ends, before relaxing and in one cell of its face, in Pt, B at 1.4 Å, Pt at 2.8 Å"], "other_endings": [], "bonding": "shortest distance across 2.45 Å (Pt–S, the film's atom first); contacts within 1.17 times their covalent radii and 0.7 Å of both atoms' shortest: Pt–S 6.0 per nm² at 2.45–2.46 Å, Pt–Mg 10.4 per nm² at 2.69–3.05 Å", "structure": {"cell_A": [[3.663, 3.663, 0.0], [-10.989, 7.326, 0.0], [0.0, 0.0, 44.8]], "symbols": "Mg S Mg S Mg S Mg S Mg S Mg S Mg S Mg S Mg S Mg S Mg S Mg S Mg S Mg S Mg S Mg S Mg S Mg S Mg S Mg S Mg S Mg S Mg S Mg S Mg S Mg S Mg S Mg S Mg S Mg S Mg S Mg S Mg S Mg S Mg S Pt B Pt Pt B Pt Pt B Pt Pt B Pt Pt B Pt Pt B Pt Pt B Pt Pt B Pt Pt B Pt Pt B Pt Pt B Pt Pt B Pt Pt B Pt Pt B Pt Pt B Pt Pt B Pt Pt B Pt Pt B Pt Pt B Pt Pt B Pt Pt B Pt Pt B Pt Pt B Pt Pt B Pt Pt B Pt Pt B Pt Pt B Pt", "substrate_atoms": 70, "positions_from_the_learned_potential_A": [[-7.33, 7.32, 6.99], [-5.5, 9.15, 6.8], [-5.49, 9.16, 9.41], [-7.33, 10.99, 9.49], [-7.33, 7.33, 12.06], [-5.49, 9.16, 12.06], [-5.49, 9.16, 14.65], [-3.66, 7.33, 14.65], [-7.33, 7.33, 17.24], [-5.49, 9.16, 17.24], [-5.49, 9.17, 19.82], [-7.32, 7.34, 19.85], [-7.28, 7.37, 22.38], [-5.45, 9.2, 22.52], [-3.67, 3.66, 6.99], [-1.83, 5.49, 6.8], [-1.83, 5.49, 9.41], [-3.66, 7.32, 9.49], [-3.66, 3.66, 12.06], [-1.83, 5.49, 12.06], [-1.83, 5.49, 14.65], [-0.0, 3.66, 14.65], [-3.66, 3.66, 17.24], [-1.83, 5.49, 17.24], [-1.85, 5.51, 19.79], [-3.65, 3.65, 19.87], [-3.66, 3.69, 22.41], [-1.84, 5.52, 22.5], [-3.67, 7.32, 6.99], [-5.5, 5.49, 6.8], [-5.49, 5.49, 9.41], [-7.33, 7.32, 9.49], [-3.66, 7.33, 12.06], [-5.49, 5.49, 12.06], [-5.49, 5.49, 14.65], [-3.66, 3.66, 14.65], [-3.66, 7.33, 17.24], [-5.49, 5.49, 17.24], [-5.49, 5.49, 19.77], [-3.67, 7.33, 19.85], [-3.66, 7.34, 22.4], [-5.49, 5.5, 22.42], [3.66, 3.66, 6.99], [-9.16, 9.15, 6.8], [-9.16, 9.16, 9.41], [-0.0, 3.66, 9.49], [0.0, 0.0, 12.06], [-9.16, 9.16, 12.06], [1.83, 1.83, 14.65], [-7.33, 7.33, 14.65], [0.0, 0.0, 17.24], [-9.16, 9.16, 17.24], [1.82, 1.84, 19.77], [-7.33, 10.99, 19.85], [0.01, 0.01, 22.4], [1.83, 1.84, 22.43], [-0.0, 3.66, 6.99], [-1.83, 1.83, 6.8], [-1.83, 1.83, 9.41], [-3.66, 3.66, 9.49], [0.0, 3.66, 12.06], [-1.83, 1.83, 12.06], [-1.83, 1.83, 14.65], [-7.33, 10.99, 14.65], [0.0, 3.66, 17.24], [-1.83, 1.83, 17.24], [-1.82, 1.82, 19.79], [-0.01, 3.68, 19.87], [0.02, 3.67, 22.4], [-1.81, 1.83, 22.49], [-3.4, 3.11, 38.0], [-5.04, 3.5, 36.67], [-3.39, 3.12, 35.22], [-5.06, 3.5, 32.86], [-3.4, 3.11, 31.47], [-5.06, 3.5, 30.09], [-3.4, 3.13, 27.82], [-5.04, 3.57, 26.32], [-3.4, 3.19, 25.09], [-5.43, 5.15, 38.0], [-7.08, 5.53, 36.67], [-5.43, 5.15, 35.22], [-7.09, 5.53, 32.86], [-5.44, 5.15, 31.47], [-7.09, 5.53, 30.09], [-5.38, 5.23, 27.63], [-7.07, 5.55, 26.36], [-5.43, 5.19, 24.85], [-2.58, 5.96, 38.0], [-4.23, 6.35, 36.67], [-2.58, 5.97, 35.22], [-4.24, 6.35, 32.86], [-2.59, 5.96, 31.47], [-4.24, 6.35, 30.09], [-2.54, 6.0, 27.64], [-4.16, 6.41, 26.28], [-2.51, 5.95, 24.85], [-7.47, 7.18, 38.0], [-9.11, 7.57, 36.67], [-7.46, 7.19, 35.22], [-9.12, 7.57, 32.86], [-7.47, 7.18, 31.47], [-9.13, 7.57, 30.09], [-7.46, 7.2, 27.82], [-9.11, 7.59, 26.35], [-7.43, 7.22, 25.1], [-4.62, 8.0, 38.0], [-6.27, 8.38, 36.67], [-4.61, 8.0, 35.22], [-6.28, 8.38, 32.86], [-4.62, 8.0, 31.47], [-6.28, 8.38, 30.09], [-4.6, 8.04, 27.76], [-6.26, 8.4, 26.42], [-4.57, 7.99, 24.98], [1.49, 1.89, 38.0], [-0.16, 2.28, 36.67], [1.49, 1.9, 35.22], [-0.17, 2.28, 32.86], [1.48, 1.89, 31.47], [-0.17, 2.28, 30.09], [1.56, 1.95, 27.63], [-0.1, 2.29, 26.32], [1.53, 1.89, 24.85], [-6.65, 10.03, 38.0], [2.69, 3.09, 36.67], [-6.65, 10.04, 35.22], [2.68, 3.09, 32.86], [-6.66, 10.03, 31.47], [2.68, 3.09, 30.09], [-6.61, 10.06, 27.76], [2.74, 3.18, 26.28], [-6.67, 10.08, 24.99], [-0.55, 3.93, 38.0], [-2.2, 4.31, 36.67], [-0.54, 3.93, 35.22], [-2.21, 4.31, 32.86], [-0.55, 3.93, 31.47], [-2.21, 4.31, 30.09], [-0.54, 3.93, 27.82], [-2.17, 4.3, 26.43], [-0.48, 3.93, 25.09], [-1.36, 1.08, 38.0], [0.65, 5.13, 36.67], [-1.36, 1.08, 35.22], [0.64, 5.12, 32.86], [-1.37, 1.08, 31.47], [0.64, 5.12, 30.09], [-1.32, 1.13, 27.64], [0.63, 5.16, 26.42], [-1.38, 1.15, 24.86]], "relaxed_positions_A": [[-7.33, 7.32, 6.99], [-5.5, 9.15, 6.8], [-5.49, 9.16, 9.41], [-7.33, 10.99, 9.49], [-7.33, 7.33, 12.06], [-5.49, 9.16, 12.06], [-5.49, 9.16, 14.65], [-3.66, 7.33, 14.65], [-7.33, 7.33, 17.24], [-5.49, 9.16, 17.24], [-5.49, 9.16, 19.85], [-7.32, 7.33, 19.83], [-7.31, 7.34, 22.43], [-5.48, 9.17, 22.47], [-3.67, 3.66, 6.99], [-1.83, 5.49, 6.8], [-1.83, 5.49, 9.41], [-3.66, 7.32, 9.49], [-3.66, 3.66, 12.06], [-1.83, 5.49, 12.06], [-1.83, 5.49, 14.65], [0.0, 3.66, 14.65], [-3.66, 3.66, 17.24], [-1.83, 5.49, 17.24], [-1.85, 5.5, 19.82], [-3.65, 3.64, 19.85], [-3.66, 3.67, 22.46], [-1.86, 5.52, 22.49], [-3.67, 7.32, 6.99], [-5.5, 5.49, 6.8], [-5.49, 5.49, 9.41], [-7.33, 7.32, 9.49], [-3.66, 7.33, 12.06], [-5.49, 5.49, 12.06], [-5.49, 5.49, 14.65], [-3.66, 3.66, 14.65], [-3.66, 7.33, 17.24], [-5.49, 5.49, 17.24], [-5.49, 5.48, 19.81], [-3.67, 7.32, 19.83], [-3.66, 7.33, 22.43], [-5.49, 5.48, 22.43], [3.66, 3.66, 6.99], [-9.16, 9.15, 6.8], [-9.16, 9.16, 9.41], [-0.0, 3.66, 9.49], [0.0, 0.0, 12.06], [-9.16, 9.16, 12.06], [1.83, 1.83, 14.65], [-7.33, 7.33, 14.65], [0.0, 0.0, 17.24], [-9.16, 9.16, 17.24], [1.82, 1.83, 19.81], [-7.33, 10.98, 19.83], [0.01, -0.0, 22.43], [1.82, 1.84, 22.43], [-0.0, 3.66, 6.99], [-1.83, 1.83, 6.8], [-1.83, 1.83, 9.41], [-3.66, 3.66, 9.49], [0.0, 3.66, 12.06], [-1.83, 1.83, 12.06], [-1.83, 1.83, 14.65], [-7.33, 10.99, 14.65], [0.0, 3.66, 17.24], [-1.83, 1.83, 17.24], [-1.82, 1.81, 19.82], [-0.02, 3.67, 19.85], [0.01, 3.66, 22.46], [-1.8, 1.8, 22.49], [-3.4, 3.11, 38.0], [-5.05, 3.5, 36.67], [-3.4, 3.12, 35.22], [-5.06, 3.5, 32.86], [-3.41, 3.12, 31.48], [-5.07, 3.5, 30.09], [-3.37, 3.13, 27.83], [-5.0, 3.59, 26.35], [-3.38, 3.23, 25.1], [-5.44, 5.15, 38.0], [-7.09, 5.54, 36.67], [-5.44, 5.16, 35.22], [-7.1, 5.53, 32.86], [-5.45, 5.15, 31.48], [-7.1, 5.53, 30.09], [-5.35, 5.28, 27.61], [-7.07, 5.56, 26.37], [-5.43, 5.21, 24.87], [-2.59, 5.96, 38.0], [-4.24, 6.35, 36.67], [-2.59, 5.97, 35.22], [-4.25, 6.35, 32.86], [-2.6, 5.96, 31.48], [-4.25, 6.35, 30.09], [-2.53, 6.05, 27.6], [-4.14, 6.42, 26.24], [-2.45, 5.94, 24.85], [-7.47, 7.18, 38.0], [-9.12, 7.57, 36.67], [-7.47, 7.19, 35.22], [-9.13, 7.57, 32.86], [-7.48, 7.19, 31.48], [-9.14, 7.57, 30.09], [-7.46, 7.2, 27.82], [-9.1, 7.58, 26.37], [-7.41, 7.25, 25.11], [-4.62, 8.0, 38.0], [-6.27, 8.39, 36.67], [-4.62, 8.01, 35.22], [-6.28, 8.38, 32.86], [-4.63, 8.0, 31.48], [-6.29, 8.38, 30.09], [-4.59, 8.07, 27.75], [-6.24, 8.41, 26.42], [-4.56, 8.01, 24.97], [1.48, 1.89, 38.0], [-0.17, 2.28, 36.67], [1.48, 1.9, 35.22], [-0.18, 2.28, 32.86], [1.47, 1.89, 31.48], [-0.18, 2.28, 30.09], [1.61, 1.97, 27.61], [-0.07, 2.33, 26.35], [1.54, 1.9, 24.86], [-6.66, 10.03, 38.0], [2.68, 3.1, 36.67], [-6.66, 10.04, 35.22], [2.67, 3.09, 32.86], [-6.67, 10.03, 31.48], [2.67, 3.09, 30.09], [-6.59, 10.05, 27.75], [2.76, 3.19, 26.24], [-6.65, 10.1, 24.97], [-0.55, 3.93, 38.0], [-2.2, 4.32, 36.67], [-0.55, 3.94, 35.22], [-2.21, 4.31, 32.86], [-0.56, 3.93, 31.48], [-2.22, 4.31, 30.09], [-0.53, 3.96, 27.83], [-2.15, 4.31, 26.45], [-0.45, 3.95, 25.1], [-1.37, 1.08, 38.0], [0.65, 5.13, 36.67], [-1.37, 1.09, 35.22], [0.64, 5.13, 32.86], [-1.38, 1.08, 31.48], [0.63, 5.13, 30.09], [-1.27, 1.14, 27.6], [0.65, 5.18, 26.45], [-1.39, 1.22, 24.85]], "largest_force_eV_per_A": 0.073}, "run_times": ["structure search with the learned potential PET-MAD and D3 (151 atoms): 195 s on 16 vCPUs (AMD EPYC).", "r²SCAN+rVV10 potentials and edges of a bulk crystal in our DFT code (2 atoms): 3 s on 16 vCPUs (AMD EPYC).", "HSE06 band edges of a bulk crystal in our DFT code (2 atoms): 4 s on 16 vCPUs (AMD EPYC).", "r²SCAN+rVV10 relaxation of a slab in our DFT code, 3 runs (70 to 151 atoms): 52 to 331 s each on 16 vCPUs (AMD EPYC).", "r²SCAN+rVV10 single point of a slab in our DFT code, 3 runs (70 to 151 atoms): 54 to 333 s each on 16 vCPUs (AMD EPYC, Intel Xeon)."]}